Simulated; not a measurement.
{"property": "segregation of a dopant, solute or vacancy to a planar fault", "host": "AlSb", "host_structure": "zinc-blende", "fault": "intrinsic stacking fault on (1 1 1)", "guest": "Y on a site of Al, neutral", "series": ["Guests on sites of Al at the intrinsic stacking fault on (1 1 1) in zinc-blende AlSb"], "definition": "A segregation energy is that of the cell with the guest at a site, less that with it at the reference, 13.8 Å from the fault's middle. A negative one means that the fault binds the guest. The record is for this charge alone, which needn't be the stable one.", "method": "r²SCAN in VASP 6.6.1, with plane waves and PAW, in a fixed periodic cell of 192 sites, in which the faults lie 29 Å apart and the guest 15.1 Å from its images. The learned potential PET-MAD, which knows no charge, relaxed 20 starts, with the guest or its neighbours pushed off each site. r²SCAN relaxed every atom, from each ideal site, shaken and without symmetry. It took the PAW files Sb_GW, Al and Y_sv, and our own optimiser moved the atoms. Any Bader charges are critic2's, on VASP's grid, and any moments are within the PAW spheres. The plane waves had a cutoff of 350 eV, with Gaussian smearing of 0.01 eV, and energies are taken to zero width. The k-mesh was 2×2×1, shifted off Γ. Each final structure was run with and without spin, unless it had closed shells and a gap of over 0.4 eV, and the lower state kept. HSE06 and PBEsol repeated the main sites as single points on r²SCAN's structures, at 350 and 350 eV. The structures were scaled by 0.998 for PBEsol, which brings the pure host to that functional's own volume. HSE06 began from r²SCAN's spin, at the one k-point (¼, ¼, ¼) and with a coarser grid for the orbitals, and its energies add r²SCAN's change from those to its own mesh and grid. There is no spin–orbit coupling, and no vibration or temperature. Neighbours are listed out to 3.26 Å, or to 1.22 times the nearest one's distance if that is more. The clean fault's and the perfect crystal's values are from smaller cells, with their own meshes and cutoffs.", "known_errors": "No segregation energy has been checked against a measurement. Wider or longer cells moved ten guests' energies by 0.003 eV (3%) on average, and at most by 0.019. A search with about three times the starts, and harder shakes, changed one of 32 cases drawn at random by over 0.01 eV: an interstitial H, by 0.08. None of those guests had a lone pair. Any checks and tests that are quoted were made in another program, our DFT code, on like cells. On 33 cases in semiconductors, the two programs' segregation energies differed on average by 0.005 eV (2%) in r²SCAN and 0.004 (2%) in HSE06, and at most by 0.04 of 1.5 eV.", "segregation_energy_on_the_site_nearest_the_fault's_middle_eV": {"r2SCAN": -0.133, "HSE06": -0.119, "PBEsol": -0.121}, "agreement": "The methods agree on the sign. They span 0.014, or 11% of their mean size.", "sites": [{"height_ang": 0.45, "segregation_energy_eV": {"r2SCAN": -0.133, "HSE06": -0.119, "PBEsol": -0.121}, "r2SCAN": {"without_the_guest": {"stacking": "hexagonal", "neighbours_ang": "3 Sb at 2.679, 1 Sb at 2.688"}, "neighbours_ang": "3 Sb at 2.946, 1 Sb at 2.967", "move_off_the_site_ang": 0.11, "bader_charge_e": 1.7, "gap_on_a_mesh_that_misses_the_band_edges_eV": 1.64}}, {"height_ang": -3.14, "segregation_energy_eV": {"r2SCAN": -0.049, "HSE06": -0.047, "PBEsol": -0.049}, "r2SCAN": {"without_the_guest": {"stacking": "hexagonal", "neighbours_ang": "3 Sb at 2.678, 1 Sb at 2.688"}, "neighbours_ang": "1 Sb at 2.936, 3 Sb at 2.941", "move_off_the_site_ang": 0.01, "bader_charge_e": 1.7, "gap_on_a_mesh_that_misses_the_band_edges_eV": 1.64}}, {"height_ang": 4.03, "segregation_energy_eV": {"r2SCAN": -0.09}, "r2SCAN": {"without_the_guest": {"stacking": "cubic", "neighbours_ang": "4 Sb at 2.676"}, "neighbours_ang": "3 Sb at 2.943, 1 Sb at 2.970", "move_off_the_site_ang": 0.13, "bader_charge_e": 1.7, "gap_on_a_mesh_that_misses_the_band_edges_eV": 1.62}}, {"height_ang": 11.17, "segregation_energy_eV": {"r2SCAN": -0.001}, "r2SCAN": {"without_the_guest": {"stacking": "cubic", "neighbours_ang": "4 Sb at 2.676"}, "neighbours_ang": "4 Sb at 2.941", "move_off_the_site_ang": 0.02, "bader_charge_e": 1.7, "gap_on_a_mesh_that_misses_the_band_edges_eV": 1.63}}, {"height_ang": -13.85, "role": "the reference", "stands_at_eV": 0.0, "r2SCAN": {"without_the_guest": {"stacking": "cubic", "neighbours_ang": "4 Sb at 2.676"}, "neighbours_ang": "4 Sb at 2.941", "move_off_the_site_ang": 0.02, "bader_charge_e": 1.7, "gap_on_a_mesh_that_misses_the_band_edges_eV": 1.63}}], "change_in_the_fault's_energy_for_each_percent_of_those_sites_mJ_per_m2": {"about": "It's an estimate for dilute guests spread at random, with no segregation. One part sums the energies on the 3 atomic planes of Al nearest the fault, and is uncertain by about 0.1, from the reference alone. The other is from the fault's own stress, as each per cent changes the lattice by +0.13%, taken as alike along all axes.", "r2SCAN": -1.9, "its_parts": {"from_the_sites": -2.6, "from_the_lattice": 0.7}}, "relaxation_volume_at_the_reference_from_the_cell's_pressure_r2SCAN_ang3": 23.0, "clean_fault_r2SCAN": {"energy_mJ_per_m2": 29.4, "expansion_along_the_normal_ang": 0.032, "volume_for_each_site_ang3": 29.55}, "perfect_crystal_r2SCAN": {"space_group": "F-43m (216)", "unstrained_cell_to_which_the_indices_refer": {"a_ang": 6.181, "b_ang": 6.181, "c_ang": 6.181, "alpha": 90.0, "beta": 90.0, "gamma": 90.0}, "bulk_modulus_at_fixed_shape_and_sites_GPa": 56, "unstrained_gap_on_its_own_denser_mesh_eV": 1.49}, "structures_r2SCAN": {"about": "The atoms are those nearest the guest, in Å from it, with z along the fault's normal.", "cell_ang": [[13.112, -7.57, 0.0], [0.0, 15.14, 0.0], [0.0, 0.0, 28.58]], "at_a_height_of_0.45_ang": ["Y 0.000 0.000 0.000", "Sb 2.436 -1.404 -0.878", "Sb -2.433 -1.408 -0.881", "Sb 0.004 2.811 -0.880", "Sb 0.004 0.000 2.967", "Sb 0.005 0.000 -4.322", "Al -2.230 -1.290 -3.527", "Al 0.004 2.580 -3.526", "Al 2.239 -1.290 -3.525", "Al -4.448 -0.007 0.114", "Al -2.217 3.858 0.114", "Al -2.228 -3.853 0.115", "Al 2.224 3.858 0.115", "Al 2.235 -3.852 0.115", "Al 4.454 -0.007 0.115", "Al -2.201 -1.273 3.736", "Al 0.004 2.546 3.736", "Al 2.209 -1.273 3.736"], "at_the_reference": ["Y 0.000 0.000 0.000", "Sb 2.392 1.380 -1.009", "Sb 0.001 -2.761 -1.010", "Sb -2.391 1.381 -1.010", "Sb 0.001 0.000 2.943", "Al -2.220 -1.282 3.618", "Al -2.210 -3.844 -0.026", "Al 2.224 3.837 -0.026", "Al 4.435 0.007 -0.026", "Al 2.222 -1.282 3.618", "Al -4.435 0.008 -0.026", "Al 0.000 2.564 3.618", "Al -2.224 3.837 -0.025", "Al 2.212 -3.845 -0.025", "Al 2.226 1.285 -3.655", "Al 0.001 -2.570 -3.655", "Al -2.225 1.285 -3.657"]}, "run_times": ["r²SCAN relaxation of the perfect crystal, in VASP (2 atoms): 139 s on 16 vCPUs (AMD EPYC).", "r²SCAN relaxation of a fault, with single points of it and of the perfect crystal, in VASP (16 atoms): 606 s on 32 vCPUs (AMD EPYC).", "a search of a guest's sites and forms on the learned potential PET-MAD (192 atoms): 120 s on 16 vCPUs (AMD EPYC).", "r²SCAN runs of the wide cell without a guest, in VASP, 2 runs (192 atoms): 1,208 to 4,555 s each on 32 vCPUs (AMD EPYC).", "r²SCAN relaxation and single point of a guest at one site, in VASP, 5 runs (192 atoms): 2,652 to 4,245 s each on 32 vCPUs (AMD EPYC, Intel Xeon).", "HSE06 single points on r²SCAN's structures, in VASP, 3 runs (192 atoms): 2,257 to 5,155 s each on 32 vCPUs (AMD EPYC).", "PBEsol search for the perfect crystal's volume, in VASP (2 atoms): 26 s on 16 vCPUs (AMD EPYC).", "PBEsol single points on r²SCAN's structures, in VASP, 3 runs (192 atoms): 425 to 550 s each on 32 vCPUs (AMD EPYC)."]}